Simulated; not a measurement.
{"series": "Adsorption of the disubstituted silanes, SiH2X2, on a free sheet of graphene", "what_changes": "the group X", "about": "These values are gathered from the members' own records, and the series may have further members that aren't given here. A pair of members is compared in the methods that have both. The methods disagree on it if two put it in opposite orders, each by more than any stated margin, and it's otherwise too close to tell if one is within that margin. Signs are counted likewise. A percentage is null where the mean size is within the margin. Agreement between methods doesn't show that they're right.", "quantities": [{"quantity": "adsorption energy, in eV", "methods_and_checks": ["Plane-wave PAW DFT, with one adsorbate in a periodic slab's cell. A learned potential proposed the poses, r²SCAN+rVV10 relaxed the best, and the other functionals took its lowest structure, which they relaxed again on metals and left as it was elsewhere, so another form may be lower in them. Each value is for the lowest structure found in which the adsorbate stays whole, counted from the clean slab and the free adsorbate, and is negative for binding. A member that reacted in every start, or in effect in its lowest structure, is missing. Reactions weren't searched for and no barrier was calculated, so a member with no remark on a lower product may be only metastable too. Members can also differ in their cell, as each one's coverage shows, and unlike surfaces in their slab's thickness and in how fully they're ended."], "members": [{"member": "SiH2Cl2", "note": "0.8 per nm²; no bond to the surface; its class is unchecked against measurements", "r²SCAN+rVV10": -0.33, "rev-vdW-DF2": -0.32, "RPBE-D3": -0.32}, {"member": "SiH2I2", "note": "0.8 per nm²; no bond to the surface; its class is unchecked against measurements", "r²SCAN+rVV10": -0.41, "rev-vdW-DF2": -0.41, "RPBE-D3": -0.41}, {"member": "SiH2(NEt2)2", "note": "0.8 per nm²; no bond to the surface; its class is unchecked against measurements", "r²SCAN+rVV10": -0.65, "rev-vdW-DF2": -0.63, "RPBE-D3": -0.64}, {"member": "SiH2(NHtBu)2", "note": "0.8 per nm²; no bond to the surface; its class is unchecked against measurements", "r²SCAN+rVV10": -0.65, "rev-vdW-DF2": -0.65, "RPBE-D3": -0.67}], "agreement": {"margin": 0.05, "all methods": {"on_each_member's_sign": {"agree": 4, "disagree": 0}, "on_each_pair's_order": {"agree": 5, "disagree": 0, "too_close_to_tell": 1}}, "rev-vdW-DF2 against r²SCAN+rVV10": {"on_each_member's_sign": {"agree": 4, "disagree": 0}, "on_each_pair's_order": {"agree": 5, "disagree": 0, "too_close_to_tell": 1}, "mean_difference": 0.0075, "mean_absolute_difference_as_percent_of_the_mean_size": 1.5, "mean_absolute_difference_in_changes_between_members_as_percent_of_their_mean_size": 5.8}, "RPBE-D3 against r²SCAN+rVV10": {"on_each_member's_sign": {"agree": 4, "disagree": 0}, "on_each_pair's_order": {"agree": 5, "disagree": 0, "too_close_to_tell": 1}, "mean_difference": 0.0, "mean_absolute_difference_as_percent_of_the_mean_size": 2.0, "mean_absolute_difference_in_changes_between_members_as_percent_of_their_mean_size": 8.3}}}]}